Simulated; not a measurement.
{"formula": "Mg4ZrPt15", "space_group": "P4/mmm", "property": "orbital make-up of the electronic states", "method": {"name": "r²SCAN, with Löwdin's projections of the states", "program": "our DFT code", "known_error": "In our tests on 61 crystals, our DFT code and VASP agreed within 0.05 eV on a centre and 1 point on a share nine times in ten, but another choice of orbitals often changes a share by 10 to 60% of itself, and typically moves a centre by 0.1 eV, or by 0.3 for an early metal's d and 0.7 for a metal's p."}, "notes": ["Our DFT code projects the states on free atoms' orbitals, made orthogonal by Löwdin's method, and our own script averages over energy, so counts and shares are approximate.", "A shell's centre is the mean energy of the middle 80% of its filled states, over all its element's atoms, and its marks are the means around their 10% and 90% points. Its count includes its share of the bonds, so a formally empty shell has one too.", "Energies are from the Fermi level, and states are counted down to −12 eV, or −17 for Zr 4d. A shell may have gaps between its marks, so its centre is a mean and needn't be a level. Weight in a distant band can pull a mark far out, and the centre too.", "Densities of states are of both spins, and are converged to about 5%, except beside narrow peaks and in dips. Those at the Fermi level are averaged over about 0.1 eV, so beside a steep edge they take in its tail.", "The rest of the states lies in shells that aren't named, such as most elements' outer s, or in no orbital, as between the atoms. Most metals' empty p shells aren't projected on, so their neighbours' counts and shares take in part of that weight.", "These states are calculated without spin–orbit coupling, which would split Pt 5d."], "structure": {"cell": {"a": 3.952, "c": 19.683}, "sites": [["Mg", "2g", 0, 0, 0.2037], ["Mg", "2g", 0, 0, 0.4005], ["Zr", "1a", 0, 0, 0], ["Pt", "1c", 0.5, 0.5, 0], ["Pt", "2e", 0, 0.5, 0.5], ["Pt", "2h", 0.5, 0.5, 0.2024], ["Pt", "2h", 0.5, 0.5, 0.401], ["Pt", "4i", 0, 0.5, 0.1026], ["Pt", "4i", 0, 0.5, 0.3018]], "relaxed_in": "r²SCAN", "starting_structure": "a guess, made by putting other elements into another crystal's structure, and relaxing or resizing it with learned potentials"}, "values": {"filled_shells": {"Zr 4d": {"electrons_per_atom": 3.0, "centre_eV": -3.66, "lower_mark_eV": -6.3, "upper_mark_eV": -0.7}, "Pt 5d": {"electrons_per_atom": 9.0, "centre_eV": -3.35, "lower_mark_eV": -5.6, "upper_mark_eV": -1.1}}, "states_at_the_fermi_level_per_eV_per_atom": 0.82, "mean_states_per_eV_per_atom_in_ranges_from_the_fermi_level": {"−1.5 to 0 eV": 0.83, "−0.3 to 0 eV": 0.79, "0 to 0.3 eV": 0.72, "0 to 1.5 eV": 0.28}, "shares_at_the_fermi_level_percent": {"Pt 5d": 78, "Zr 4d": 2, "the rest": 21}, "states_at_the_fermi_level_per_eV_per_atom_of_its_element": {"Zr 4d": 0.31, "Pt 5d": 0.85}}, "ground_state": {"method": "r²SCAN", "program": "our DFT code", "energy_above_hull_meV_per_atom": 5, "magnetic_order": "none"}, "notes_on_the_results": {"notes": ["Within 1.5 eV of the Fermi level the density of states, per eV and atom and averaged over about 0.1 eV, is highest (1.52) at the lower end of that range. Within 1.5 eV of the Fermi level it is lowest (0.079) at +1.20 eV."]}, "run_times": {"this_property": ["Our DFT code, r²SCAN single point with density of states (20 atoms, 243 k-points, 1,156-point k-mesh for the density of states): 36 s on 16 vCPUs (AMD EPYC)."]}}